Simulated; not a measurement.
{"material": "amorphous As₄₄Te₅₆", "family": "chalcogenide glasses", "design": {"Ge": 0, "As": 44, "Sb": 0, "Si": 0, "Ga": 0, "chalcogens": {"Te": 100}}, "nominal_atomic_percent": {"As": 44, "Te": 56.0}, "method": "One small cell of this glass, which a learned potential quenched from the melt. r²SCAN-D3 in the DFT code relaxed the atoms without spin, in a cell whose volume the potential had set, and HSE06 was run on the result. A gap lies between a cell's highest filled and lowest empty levels at Γ. The gap without tail states leaves about four orbitals per hundred atoms out of each band. The formation energy is from the elements' crystals, with no correction. The quench is many orders of magnitude faster than any real melt's, and the glass has no hydrogen or pores, so a deposited film may be denser or lighter. This composition may crystallise or unmix when it is really melted. In tests r²SCAN-D3 lowered the potential's resting cells by 20 to 75 meV/atom, so the potential's structures are approximate.", "check_against_measurements": "None of these values has been checked against measurements.", "atoms_in_the_cell": {"As": 36, "Te": 46}, "shows_crystalline_order": false, "formation_energy_ev_per_atom": 0.122, "r2scan_gap_ev": 0.269, "r2scan_gap_without_tail_states_ev": 0.999, "hse06_gap_ev": 0.431, "hse06_gap_without_tail_states_ev": 1.321, "relaxation": {"converged": true, "steps": 28, "energy_change_ev": -3.117, "largest_force_left_ev_per_angstrom": 0.06}, "structure_from_the_learned_potential": {"cubic_cell_side_angstrom": 13.811, "positions_angstrom": {"As": [[7.391, 2.312, 11.971], [4.188, 6.974, 3.21], [3.172, 8.359, 13.493], [4.856, 10.679, 10.187], [9.148, 5.844, 12.349], [5.151, 0.188, 6.656], [10.004, 2.917, 0.525], [2.249, 9.885, 3.001], [9.886, 8.75, 6.547], [10.671, 13.802, 5.646], [9.563, 5.335, 0.955], [8.284, 0.282, 6.253], [1.926, 13.422, 4.505], [12.097, 11.227, 12.014], [10.756, 8.146, 4.276], [2.026, 0.921, 11.58], [13.205, 11.848, 2.361], [5.184, 8.216, 10.437], [5.619, 8.557, 13.095], [1.902, 1.823, 7.928], [2.704, 7.993, 11.099], [13.794, 9.87, 13.291], [7.502, 6.639, 5.868], [2.402, 10.403, 10.576], [5.118, 3.662, 7.157], [5.166, 9.932, 5.314], [3.173, 8.505, 4.896], [10.326, 9.498, 12.48], [12.512, 9.567, 1.578], [9.07, 13.033, 0.317], [7.612, 2.19, 0.619], [0.501, 8.146, 2.533], [3.529, 2.008, 6.015], [2.751, 13.755, 9.363], [0.717, 11.227, 4.388], [8.378, 10.388, 5.418]], "Te": [[0.238, 0.064, 6.846], [10.913, 5.441, 8.478], [3.32, 5.26, 8.254], [5.165, 11.141, 12.75], [9.599, 5.738, 4.5], [5.654, 10.899, 2.857], [13.527, 1.916, 10.728], [7.71, 5.236, 8.107], [6.39, 0.317, 3.601], [12.617, 6.735, 12.299], [13.287, 7.911, 4.95], [8.215, 13.55, 11.678], [4.544, 7.673, 7.738], [7.94, 2.769, 4.276], [6.51, 5.452, 12.417], [2.064, 4.74, 4.454], [0.596, 1.996, 0.997], [1.345, 9.877, 8.235], [1.333, 4.837, 12.053], [3.731, 11.713, 6.663], [3.23, 2.564, 1.658], [5.257, 0.676, 9.283], [12.217, 5.79, 1.022], [13.769, 5.568, 8.201], [6.406, 8.18, 2.426], [13.753, 1.145, 3.553], [13.665, 3.987, 5.904], [3.496, 3.077, 11.41], [12.722, 8.988, 9.407], [11.523, 10.625, 7.493], [5.503, 5.092, 4.846], [8.979, 10.405, 0.724], [8.682, 10.434, 10.632], [7.839, 11.813, 7.534], [8.103, 7.914, 9.545], [6.458, 4.514, 1.25], [8.649, 1.687, 8.457], [9.866, 3.335, 11.649], [10.283, 11.708, 4.061], [1.363, 11.877, 0.535], [11.642, 13.333, 13.619], [10.466, 1.748, 3.619], [2.767, 5.86, 0.454], [3.928, 13.663, 2.157], [12.672, 13.468, 9.375], [11.004, 2.823, 7.457]]}}, "structure_relaxed_by_dft": {"cubic_cell_side_angstrom": 13.811, "positions_angstrom": {"As": [[7.445, 2.118, 12.234], [4.297, 7.063, 3.411], [2.887, 8.065, 13.65], [4.864, 10.582, 10.634], [9.282, 5.574, 11.795], [5.299, 0.171, 6.846], [9.686, 3.601, 1.045], [2.466, 10.057, 2.952], [9.84, 8.458, 6.249], [10.774, 13.805, 5.515], [9.248, 5.997, 0.484], [8.407, 0.377, 6.112], [2.09, 13.661, 4.356], [11.87, 11.261, 12.135], [10.98, 8.045, 4.063], [2.395, 0.819, 11.772], [13.276, 12.074, 2.345], [5.36, 8.107, 11.085], [5.365, 8.289, 13.596], [2.018, 1.676, 8.341], [2.887, 7.747, 11.207], [13.593, 9.883, 13.294], [8.134, 6.484, 5.454], [2.413, 10.154, 10.8], [4.984, 3.818, 6.999], [5.372, 10.054, 5.341], [3.285, 8.746, 4.925], [10.071, 9.585, 12.234], [12.542, 9.771, 1.726], [8.761, 12.776, 0.73], [7.504, 2.407, 1.002], [0.673, 8.439, 2.494], [3.514, 1.865, 6.353], [2.883, 13.501, 9.604], [0.931, 11.463, 4.248], [8.511, 10.251, 5.121]], "Te": [[0.127, 0.216, 7.143], [11.013, 5.482, 8.275], [3.581, 5.584, 8.493], [4.763, 10.898, 13.224], [10.216, 5.51, 4.141], [5.99, 11.114, 2.978], [13.692, 1.474, 11.128], [8.173, 5.342, 7.845], [5.798, 0.132, 3.401], [11.963, 6.08, 11.615], [13.439, 8.007, 5.019], [7.505, 13.345, 12.258], [5.255, 7.693, 7.897], [8.185, 2.997, 3.998], [6.183, 5.447, 12.323], [0.784, 5.583, 4.015], [0.25, 2.034, 1.111], [1.573, 9.671, 8.358], [1.225, 4.563, 11.681], [3.802, 11.799, 6.656], [2.92, 2.909, 1.271], [5.388, 0.487, 9.464], [11.872, 6.343, 0.624], [0.499, 5.84, 8.19], [6.645, 8.055, 3.148], [0.05, 1.489, 3.845], [0.48, 3.931, 6.239], [3.561, 3.05, 11.064], [12.739, 9.226, 9.174], [11.814, 10.448, 6.868], [4.708, 4.583, 4.505], [8.787, 10.173, 0.589], [8.954, 10.722, 10.133], [7.989, 11.79, 7.162], [8.166, 8.33, 8.96], [5.904, 4.481, 1.097], [9.113, 1.387, 8.522], [9.956, 2.98, 12.151], [10.406, 11.703, 3.951], [1.045, 12.066, 0.183], [11.207, 13.247, 13.778], [10.644, 1.755, 3.539], [1.774, 5.602, 0.392], [3.415, 0.063, 2.027], [13.143, 12.972, 9.7], [11.439, 2.688, 7.765]]}}, "run_times": ["a learned potential's quench at 0.5 K/ps in LAMMPS, 4 melts to a run, 4 runs (400 atoms): 4,071 to 4,102 s each on 4 vCPUs (Intel Xeon).", "a learned potential's quench of 6 small cells in LAMMPS (82 atoms): 219 s on 4 vCPUs (AMD EPYC).", "r²SCAN-D3 relaxation, 6 runs (81 to 82 atoms): 141 to 440 s each on 16 vCPUs (AMD EPYC, Intel Xeon).", "r²SCAN-D3 single point, 6 runs (81 to 82 atoms): 9 to 15 s each on 16 vCPUs (AMD EPYC, Intel Xeon).", "HSE06 single point, 6 runs (81 to 82 atoms): 28 to 60 s each on 16 vCPUs (AMD EPYC, Intel Xeon)."]}